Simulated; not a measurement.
{"series": "Diffusion of La along the Σ5 (310)[001] symmetric tilt boundary of metals", "what_changes": "the host", "about": "These values are gathered from the members' own records, and the series may have further members that aren't given here. A pair of members is compared in the methods that have both. The methods disagree on it if two put it in opposite orders, each by more than any stated margin, and it's otherwise too close to tell if one is within that margin. Signs are counted likewise. A percentage is null where the mean size is within the margin. Agreement between methods doesn't show that they're right.", "quantities": [{"quantity": "activation energy in the easiest direction, in eV", "methods_and_checks": ["r²SCAN forms and saddles in the DFT code, from a learned potential's search, with the other methods as single points on those structures, scaled to their own lattices. They're at 0 K, with one defect in a small periodic cell. Each activation energy counts from the lowest state in its own cell, so a boundary that binds the mover can have a higher one than the crystal and still carry more. H, B, C, N and O were made to travel only as interstitials. This sort missed its lab check, of activation energies in metals. Differences between guests in one metal were off by 0.41 eV, or 148% of their measured size. Differences between metals' self-diffusion were off by 0.50 eV, or 54% of their measured size. Most guests' measurements are of the triple product, which includes segregation, and were compared with the route's top over the guest in the perfect crystal. The median of three of our higher-energy boundaries stood for a polycrystal. Each was taken in its easiest direction, though a real polycrystal needs the harder ones too."], "members": [{"member": "Cu (fcc)", "note": "For La in place of Cu, with one Cu vacancy, at the boundary: in this narrow cell it can travel through its periodic image, by a closed row of displaced atoms or by leaving a part of itself behind, which is no lone defect's route. Such forms, and the hops whose proposed paths do so, were set aside. For La as an interstitial, or on a site beside an interstitial Cu atom, at the boundary: in this narrow cell it can travel through its periodic image, by a closed row of displaced atoms or by leaving a part of itself behind, which is no lone defect's route. Such forms, and the hops whose proposed paths do so, were set aside. ", "r²SCAN": 2.15, "PBEsol": 2.2, "RPBE": 1.86}, {"member": "Mo (bcc)", "r²SCAN": 3.05, "PBEsol": 2.87, "RPBE": 2.97}, {"member": "Rh (fcc)", "note": "For La in place of Rh, with one Rh vacancy, at the boundary: its highest hop along [001] moves 5 atoms at once, by 8.5 Å in all, in a cell only 9.7 Å wide, so its barrier may depend on that width.", "r²SCAN": 2.72, "PBEsol": 2.95, "RPBE": 2.52}, {"member": "Ir (fcc)", "note": "For La in place of Ir, with one Ir vacancy, at the boundary: in this narrow cell it can travel through its periodic image, by a closed row of displaced atoms or by leaving a part of itself behind, which is no lone defect's route. Such forms, and the hops whose proposed paths do so, were set aside. ", "r²SCAN": 3.48, "PBEsol": 3.87, "RPBE": 3.29}], "agreement": {"margin": 0.05, "all methods": {"on_each_member's_sign": {"agree": 4, "disagree": 0}, "on_each_pair's_order": {"agree": 5, "disagree": 1}}, "PBEsol against r²SCAN": {"on_each_member's_sign": {"agree": 4, "disagree": 0}, "on_each_pair's_order": {"agree": 5, "disagree": 1}, "mean_difference": 0.123, "mean_absolute_difference_as_percent_of_the_mean_size": 7.5, "mean_absolute_difference_in_changes_between_members_as_percent_of_their_mean_size": 43.7}, "RPBE against r²SCAN": {"on_each_member's_sign": {"agree": 4, "disagree": 0}, "on_each_pair's_order": {"agree": 6, "disagree": 0}, "mean_difference": -0.19, "mean_absolute_difference_as_percent_of_the_mean_size": 6.7, "mean_absolute_difference_in_changes_between_members_as_percent_of_their_mean_size": 14.8}}}, {"quantity": "segregation energy of the lowest state, in eV (negative where it's bound)", "methods_and_checks": ["r²SCAN forms and saddles in the DFT code, from a learned potential's search, with the other methods as single points on those structures, scaled to their own lattices. They're at 0 K, with one defect in a small periodic cell. Each activation energy counts from the lowest state in its own cell, so a boundary that binds the mover can have a higher one than the crystal and still carry more. H, B, C, N and O were made to travel only as interstitials. This sort missed its lab check, of activation energies in metals. Differences between guests in one metal were off by 0.41 eV, or 148% of their measured size. Differences between metals' self-diffusion were off by 0.50 eV, or 54% of their measured size. Most guests' measurements are of the triple product, which includes segregation, and were compared with the route's top over the guest in the perfect crystal. The median of three of our higher-energy boundaries stood for a polycrystal. Each was taken in its easiest direction, though a real polycrystal needs the harder ones too."], "members": [{"member": "Cu (fcc)", "note": "For La in place of Cu, with one Cu vacancy, at the boundary: in this narrow cell it can travel through its periodic image, by a closed row of displaced atoms or by leaving a part of itself behind, which is no lone defect's route. Such forms, and the hops whose proposed paths do so, were set aside. For La as an interstitial, or on a site beside an interstitial Cu atom, at the boundary: in this narrow cell it can travel through its periodic image, by a closed row of displaced atoms or by leaving a part of itself behind, which is no lone defect's route. Such forms, and the hops whose proposed paths do so, were set aside. ", "r²SCAN": -3.21, "PBEsol": -3.22, "RPBE": -2.77}, {"member": "Mo (bcc)", "r²SCAN": -2.05, "PBEsol": -1.82, "RPBE": -2.06}, {"member": "Rh (fcc)", "note": "For La in place of Rh, with one Rh vacancy, at the boundary: its highest hop along [001] moves 5 atoms at once, by 8.5 Å in all, in a cell only 9.7 Å wide, so its barrier may depend on that width.", "r²SCAN": -2.58, "PBEsol": -2.6, "RPBE": -2.38}, {"member": "Ir (fcc)", "note": "For La in place of Ir, with one Ir vacancy, at the boundary: in this narrow cell it can travel through its periodic image, by a closed row of displaced atoms or by leaving a part of itself behind, which is no lone defect's route. Such forms, and the hops whose proposed paths do so, were set aside. ", "r²SCAN": -3.97, "PBEsol": -3.86, "RPBE": -3.65}], "agreement": {"margin": 0.05, "all methods": {"on_each_member's_sign": {"agree": 4, "disagree": 0}, "on_each_pair's_order": {"agree": 6, "disagree": 0}}, "PBEsol against r²SCAN": {"on_each_member's_sign": {"agree": 4, "disagree": 0}, "on_each_pair's_order": {"agree": 6, "disagree": 0}, "mean_difference": 0.0775, "mean_absolute_difference_as_percent_of_the_mean_size": 3.1, "mean_absolute_difference_in_changes_between_members_as_percent_of_their_mean_size": 13.6}, "RPBE against r²SCAN": {"on_each_member's_sign": {"agree": 4, "disagree": 0}, "on_each_pair's_order": {"agree": 6, "disagree": 0}, "mean_difference": 0.238, "mean_absolute_difference_as_percent_of_the_mean_size": 8.2, "mean_absolute_difference_in_changes_between_members_as_percent_of_their_mean_size": 23.0}}}, {"quantity": "activation energy in the easiest direction less the perfect crystal's, in eV", "methods_and_checks": ["r²SCAN forms and saddles in the DFT code, from a learned potential's search, with the other methods as single points on those structures, scaled to their own lattices. They're at 0 K, with one defect in a small periodic cell. Each activation energy counts from the lowest state in its own cell, so a boundary that binds the mover can have a higher one than the crystal and still carry more. H, B, C, N and O were made to travel only as interstitials. This sort missed its lab check, of activation energies in metals. Differences between guests in one metal were off by 0.41 eV, or 148% of their measured size. Differences between metals' self-diffusion were off by 0.50 eV, or 54% of their measured size. Most guests' measurements are of the triple product, which includes segregation, and were compared with the route's top over the guest in the perfect crystal. The median of three of our higher-energy boundaries stood for a polycrystal. Each was taken in its easiest direction, though a real polycrystal needs the harder ones too."], "members": [{"member": "Cu (fcc)", "note": "For La in place of Cu, with one Cu vacancy, at the boundary: in this narrow cell it can travel through its periodic image, by a closed row of displaced atoms or by leaving a part of itself behind, which is no lone defect's route. Such forms, and the hops whose proposed paths do so, were set aside. For La as an interstitial, or on a site beside an interstitial Cu atom, at the boundary: in this narrow cell it can travel through its periodic image, by a closed row of displaced atoms or by leaving a part of itself behind, which is no lone defect's route. Such forms, and the hops whose proposed paths do so, were set aside. ", "r²SCAN": 0.82, "PBEsol": 0.9, "RPBE": 0.75}, {"member": "Mo (bcc)", "r²SCAN": -0.94, "PBEsol": -1.02, "RPBE": -0.59}, {"member": "Rh (fcc)", "note": "For La in place of Rh, with one Rh vacancy, at the boundary: its highest hop along [001] moves 5 atoms at once, by 8.5 Å in all, in a cell only 9.7 Å wide, so its barrier may depend on that width.", "r²SCAN": 0.02, "PBEsol": -0.1, "RPBE": -0.01}, {"member": "Ir (fcc)", "note": "For La in place of Ir, with one Ir vacancy, at the boundary: in this narrow cell it can travel through its periodic image, by a closed row of displaced atoms or by leaving a part of itself behind, which is no lone defect's route. Such forms, and the hops whose proposed paths do so, were set aside. ", "r²SCAN": 0.49, "PBEsol": 0.48, "RPBE": 0.44}], "agreement": {"margin": 0.05, "all methods": {"on_each_member's_sign": {"agree": 3, "disagree": 0, "too_close_to_tell": 1}, "on_each_pair's_order": {"agree": 6, "disagree": 0}}, "PBEsol against r²SCAN": {"on_each_member's_sign": {"agree": 3, "disagree": 0, "too_close_to_tell": 1}, "on_each_pair's_order": {"agree": 6, "disagree": 0}, "mean_difference": -0.0325, "mean_absolute_difference_as_percent_of_the_mean_size": 12.8, "mean_absolute_difference_in_changes_between_members_as_percent_of_their_mean_size": 11.7}, "RPBE against r²SCAN": {"on_each_member's_sign": {"agree": 3, "disagree": 0, "too_close_to_tell": 1}, "on_each_pair's_order": {"agree": 6, "disagree": 0}, "mean_difference": 0.05, "mean_absolute_difference_as_percent_of_the_mean_size": 22.0, "mean_absolute_difference_in_changes_between_members_as_percent_of_their_mean_size": 22.3}}}, {"quantity": "activation energy of that mover's dilute flux in the easiest direction less the perfect crystal's, in eV (with the segregation energy counted)", "methods_and_checks": ["r²SCAN forms and saddles in the DFT code, from a learned potential's search, with the other methods as single points on those structures, scaled to their own lattices. They're at 0 K, with one defect in a small periodic cell. Each activation energy counts from the lowest state in its own cell, so a boundary that binds the mover can have a higher one than the crystal and still carry more. H, B, C, N and O were made to travel only as interstitials. This sort missed its lab check, of activation energies in metals. Differences between guests in one metal were off by 0.41 eV, or 148% of their measured size. Differences between metals' self-diffusion were off by 0.50 eV, or 54% of their measured size. Most guests' measurements are of the triple product, which includes segregation, and were compared with the route's top over the guest in the perfect crystal. The median of three of our higher-energy boundaries stood for a polycrystal. Each was taken in its easiest direction, though a real polycrystal needs the harder ones too."], "members": [{"member": "Cu (fcc)", "note": "For La in place of Cu, with one Cu vacancy, at the boundary: in this narrow cell it can travel through its periodic image, by a closed row of displaced atoms or by leaving a part of itself behind, which is no lone defect's route. Such forms, and the hops whose proposed paths do so, were set aside. For La as an interstitial, or on a site beside an interstitial Cu atom, at the boundary: in this narrow cell it can travel through its periodic image, by a closed row of displaced atoms or by leaving a part of itself behind, which is no lone defect's route. Such forms, and the hops whose proposed paths do so, were set aside. ", "r²SCAN": -2.39, "PBEsol": -2.32, "RPBE": -2.02}, {"member": "Mo (bcc)", "r²SCAN": -2.98, "PBEsol": -2.83, "RPBE": -2.65}, {"member": "Rh (fcc)", "note": "For La in place of Rh, with one Rh vacancy, at the boundary: its highest hop along [001] moves 5 atoms at once, by 8.5 Å in all, in a cell only 9.7 Å wide, so its barrier may depend on that width.", "r²SCAN": -2.56, "PBEsol": -2.7, "RPBE": -2.39}, {"member": "Ir (fcc)", "note": "For La in place of Ir, with one Ir vacancy, at the boundary: in this narrow cell it can travel through its periodic image, by a closed row of displaced atoms or by leaving a part of itself behind, which is no lone defect's route. Such forms, and the hops whose proposed paths do so, were set aside. ", "r²SCAN": -3.48, "PBEsol": -3.38, "RPBE": -3.21}], "agreement": {"margin": 0.05, "all methods": {"on_each_member's_sign": {"agree": 4, "disagree": 0}, "on_each_pair's_order": {"agree": 6, "disagree": 0}}, "PBEsol against r²SCAN": {"on_each_member's_sign": {"agree": 4, "disagree": 0}, "on_each_pair's_order": {"agree": 6, "disagree": 0}, "mean_difference": 0.045, "mean_absolute_difference_as_percent_of_the_mean_size": 4.0, "mean_absolute_difference_in_changes_between_members_as_percent_of_their_mean_size": 24.4}, "RPBE against r²SCAN": {"on_each_member's_sign": {"agree": 4, "disagree": 0}, "on_each_pair's_order": {"agree": 6, "disagree": 0}, "mean_difference": 0.285, "mean_absolute_difference_as_percent_of_the_mean_size": 10.0, "mean_absolute_difference_in_changes_between_members_as_percent_of_their_mean_size": 17.9}}}]}